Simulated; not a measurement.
{"formula": "TiPtIn2", "space_group": "Cmcm", "property": "magnetic ground state among collinear orders", "method": {"name": "r²SCAN", "program": "dft", "known_error": "On metals with no moment on V to Ni or in an f shell in our tests, it told rightly whether a magnet has a net moment or is an antiferromagnet in 4 of 7, gave moments to 7 of 18 that have no magnetic order, and made weak magnets' moments several times too large. Its competing phases and elements may have used any of our builds. Put on one zero, their energies agreed within 0.13 meV per atom in nine of ten, but about one magnetic run in fifty ended in another state."}, "notes": ["The moments are spins alone, and a site's is that within a sphere whose radius is about 0.4 of its atom's shortest bond.", "The values with spin–orbit coupling rest on a further run, with no atom moved and the spins started along c. All the others leave it out.", "r²SCAN can give a metal moments that are too large, or that the real one lacks, and can choose the wrong order."], "caution": "Some of these results are doubtful; see the notes after them.", "structure": {"cell": {"a": 4.633, "b": 10.975, "c": 6.204}, "sites": [["Ti", "4c", 0, 0.0771, 0.25], ["Pt", "4c", 0, 0.8516, 0.25], ["In", "8f", 0, 0.3602, 0.0115]], "relaxed_in": "r²SCAN", "starting_structure": "a guess, made by putting other elements into a known structure and scaling its cell"}, "values": {"magnetic_order": "antiferromagnetic", "kind_of_order_is_decided_in_this_method": true, "net_moment_μB_per_formula_unit": 0.0, "site_moments_μB": {"Ti": [0.61, -0.61]}, "with_spin_orbit": {"sizes_of_spin_moments_μB": {"Ti": 0.6}}, "without_it_on_the_same_k_points": {"sizes_of_spin_moments_μB": {"Ti": 0.61}}, "list_of_orders": [{"order": "the ground state's order (spins opposed in none of the Ti–Ti pairs at 3.53 Å, none at 4.63 Å and all at 5.42 Å)", "energy_meV_per_magnetic_atom": -7.2}, {"order": "parallel spins", "energy_meV_per_magnetic_atom": 0}, {"order": "spins opposed in half of the Ti–Ti pairs at 3.53 Å, all at 4.63 Å and half at 5.42 Å", "energy_meV_per_magnetic_atom": 1.6}, {"order": "spins opposed in all of the Ti–Ti pairs at 3.53 Å, all at 4.63 Å and half at 5.42 Å", "energy_meV_per_magnetic_atom": 8.9}]}, "ground_state": {"method": "r²SCAN", "program": "dft", "energy_above_hull_meV_per_atom": 195}, "notes_on_the_results": {"notes": ["By their coarse meshes of k-points, the list's energies can be several meV off.", "The crystal's relaxation moved far from the starting structure.", "Started from a learned potential's guess instead, DFT relaxes the crystal into another form, with space group Cmcm and 19.09 Å³ per atom, which is 44 meV per atom lower, and which the energy above the hull doesn't count. That form is antiferromagnetic, with moments of up to 0.87 μB within atomic spheres.", "Spins are parallel out to 4.63 Å, and opposed in all of the Ti–Ti pairs at 5.42 Å and in none at 5.83 Å. The spins form alternating (100) layers, 2.3 Å apart.", "This is the lowest state found from 15 collinear starts. The list's distances and energies, per Ti, are from rougher runs with fewer k-points, on the structure relaxed from parallel spins. With the full k-points, and relaxed only where that promised a gain, this state lies 6.1 meV per Ti below parallel spins. Relaxing this order promised next to no gain, so its structure is the one to which the parallel start relaxed. The list leaves out further states, from +13.4 up."]}}